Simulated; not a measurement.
{"material": "amorphous Si₇₇La₁₆Ti₇ oxynitride with 20% N", "family": "silicate, aluminate and oxynitride glasses", "design": {"Al": 0, "Mg": 0, "Sr": 0, "La": 16, "Y": 0, "Sc": 0, "Ta": 0, "Ti": 7, "nitrogen": 20}, "nominal_atomic_percent": {"Si": 28.05, "La": 5.83, "Ti": 2.55, "O": 50.86, "N": 12.71}, "method": "One small cell of this glass, which a learned potential quenched from the melt. r²SCAN in the DFT code relaxed the atoms without spin, in a cell whose volume the potential had set, and HSE06 was run on the result. A gap lies between a cell's highest filled and lowest empty levels at Γ, so tail and defect states count. The formation energy is from the elements' crystals and O₂ and N₂ molecules, with no correction. The quench is many orders of magnitude faster than any real melt's, and the glass has no hydrogen or pores, so a deposited film may be denser or lighter. This composition may crystallise, unmix or lose nitrogen when it is really melted.", "check_against_measurements": "None of these values has been checked against measurements.", "atoms_in_the_cell": {"La": 5, "N": 9, "O": 40, "Si": 21, "Ti": 2}, "shows_crystalline_order": false, "formation_energy_ev_per_atom": -2.672, "r2scan_gap_ev": 2.743, "hse06_gap_ev": 3.885, "relaxation": {"converged": true, "steps": 11, "energy_change_ev": -0.191, "largest_force_left_ev_per_angstrom": 0.041}, "structure_from_the_learned_potential": {"cubic_cell_side_angstrom": 10.272, "positions_angstrom": {"La": [[2.885, 6.826, 9.166], [0.267, 10.005, 7.261], [9.22, 9.996, 2.836], [3.402, 3.304, 4.739], [5.496, 9.194, 0.971]], "N": [[4.088, 5.306, 0.764], [7.902, 5.062, 8.155], [6.04, 5.997, 2.881], [8.98, 9.809, 0.353], [1.096, 8.75, 9.557], [5.037, 2.922, 9.702], [9.218, 1.304, 8.222], [2.256, 3.157, 0.463], [2.334, 0.45, 8.195]], "O": [[4.143, 2.078, 7.049], [0.775, 6.324, 3.385], [1.2, 10.18, 3.097], [2.67, 2.117, 2.992], [9.132, 7.226, 9.46], [3.356, 4.264, 8.577], [4.194, 7.705, 1.863], [5.15, 7.51, 4.895], [7.193, 6.032, 0.439], [9.899, 3.63, 9.572], [5.477, 4.163, 7.075], [2.189, 1.146, 5.547], [8.683, 5.466, 2.497], [7.777, 7.622, 4.434], [0.273, 4.005, 6.779], [9.845, 9.055, 5.077], [9.931, 7.718, 1.584], [3.785, 9.733, 5.968], [5.388, 1.484, 1.569], [9.743, 6.437, 5.832], [4.286, 10.165, 3.219], [7.506, 1.817, 0.024], [6.764, 3.72, 1.575], [3.79, 9.093, 9.778], [7.874, 3.175, 6.498], [3.381, 5.692, 3.436], [6.857, 5.51, 5.495], [7.051, 10.006, 8.873], [5.271, 2.194, 4.216], [8.418, 8.415, 7.043], [6.894, 0.15, 3.086], [2.308, 0.521, 0.769], [1.947, 5.54, 5.465], [2.466, 8.093, 4.409], [1.139, 6.324, 7.871], [0.319, 2.374, 1.624], [6.634, 7.448, 8.758], [3.92, 7.377, 7.258], [5.973, 9.074, 6.74], [0.578, 5.204, 1.06]], "Si": [[5.516, 1.009, 3.187], [4.605, 3.286, 8.087], [8.944, 7.808, 5.568], [1.944, 1.875, 1.584], [6.44, 6.637, 4.423], [4.637, 8.317, 6.217], [2.359, 9.899, 9.67], [10.1, 6.166, 2.114], [0.61, 3.642, 0.541], [7.188, 5.259, 1.852], [3.172, 0.759, 6.829], [3.664, 3.932, 10.244], [6.211, 2.545, 0.611], [8.329, 0.645, 9.515], [7.054, 4.538, 6.793], [4.412, 6.144, 2.172], [7.028, 8.74, 7.87], [9.896, 8.413, 0.032], [0.673, 5.569, 6.566], [7.791, 6.328, 9.226], [2.161, 6.543, 4.166]], "Ti": [[2.636, 9.978, 4.085], [9.219, 3.252, 7.853]]}}, "structure_relaxed_by_dft": {"cubic_cell_side_angstrom": 10.272, "positions_angstrom": {"La": [[2.901, 6.857, 9.167], [0.26, 9.996, 7.255], [9.257, 10.134, 2.777], [3.463, 3.334, 4.705], [5.499, 9.214, 0.951]], "N": [[4.076, 5.287, 0.777], [7.904, 5.018, 8.16], [6.012, 5.956, 2.881], [8.955, 9.786, 0.372], [1.109, 8.763, 9.609], [5.029, 2.938, 9.698], [9.239, 1.333, 8.264], [2.213, 3.174, 0.403], [2.312, 0.437, 8.19]], "O": [[4.118, 2.081, 7.037], [0.732, 6.364, 3.419], [1.287, 10.246, 3.133], [2.709, 2.268, 2.941], [9.15, 7.217, 9.437], [3.365, 4.28, 8.569], [4.197, 7.698, 1.825], [5.127, 7.494, 4.866], [7.229, 6.033, 0.446], [9.8, 3.681, 9.638], [5.471, 4.144, 7.068], [2.207, 1.09, 5.534], [8.657, 5.443, 2.531], [7.754, 7.594, 4.428], [0.256, 4.021, 6.836], [9.804, 9.078, 4.99], [9.902, 7.691, 1.578], [3.829, 9.719, 6.004], [5.344, 1.515, 1.587], [9.749, 6.458, 5.85], [4.305, 10.186, 3.25], [7.458, 1.738, 0.042], [6.797, 3.701, 1.545], [3.814, 9.137, 9.742], [7.885, 3.17, 6.499], [3.34, 5.709, 3.427], [6.831, 5.502, 5.512], [7.089, 9.971, 8.822], [5.329, 2.23, 4.209], [8.464, 8.408, 7.016], [6.914, 0.181, 3.05], [2.343, 0.552, 0.781], [1.929, 5.528, 5.494], [2.437, 8.075, 4.483], [1.143, 6.334, 7.901], [0.32, 2.335, 1.619], [6.665, 7.413, 8.723], [3.932, 7.34, 7.232], [6.022, 8.995, 6.699], [0.58, 5.178, 1.138]], "Si": [[5.532, 1.028, 3.19], [4.588, 3.278, 8.08], [8.951, 7.821, 5.518], [1.969, 1.92, 1.559], [6.422, 6.619, 4.423], [4.654, 8.289, 6.216], [2.363, 9.919, 9.686], [10.07, 6.16, 2.144], [0.571, 3.644, 0.548], [7.183, 5.242, 1.847], [3.176, 0.74, 6.841], [3.642, 3.937, 10.224], [6.187, 2.527, 0.606], [8.325, 0.623, 9.502], [7.046, 4.515, 6.789], [4.384, 6.14, 2.165], [7.073, 8.701, 7.832], [9.892, 8.395, 0.04], [0.661, 5.584, 6.606], [7.812, 6.309, 9.222], [2.127, 6.525, 4.2]], "Ti": [[2.662, 9.926, 4.118], [9.184, 3.285, 7.895]]}}, "run_times": ["a learned potential's quench at 7 K/ps in LAMMPS, 4 melts to a run, 4 runs (398 to 401 atoms): 4,393 to 4,802 s each on 4 vCPUs (AMD EPYC).", "a learned potential's quench of 6 small cells in LAMMPS (80 atoms): 281 s on 4 vCPUs (AMD EPYC).", "r²SCAN relaxation, 6 runs (77 to 82 atoms): 53 to 91 s each on 16 vCPUs (AMD EPYC).", "r²SCAN single point, 6 runs (77 to 82 atoms): 7 to 11 s each on 16 vCPUs (AMD EPYC, Intel Xeon).", "HSE06 single point, 6 runs (77 to 82 atoms): 14 to 24 s each on 16 vCPUs (AMD EPYC)."]}